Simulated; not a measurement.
{"series": "Wet etching by OH⁻ with N(CH₃)₄⁺, with 3 further water molecules: Si–NHSiH₃, with OH or F on the centre", "what_changes": "the number of F groups on the centre", "about": "These values are gathered from the members' own records, and the series may have further members that aren't given here. A pair of members is compared in the methods that have both. The methods disagree on it if two put it in opposite orders, each by more than any stated margin, and it's otherwise too close to tell if one is within that margin. Signs are counted likewise. A percentage is null where the mean size is within the margin. Agreement between methods doesn't show that they're right.", "quantities": [{"quantity": "the free-energy barrier at 25 °C, in kJ/mol, as the largest rise from the separate reactants, their complex or an intermediate", "methods_and_checks": ["Each cluster is a free molecule, whose name gives the bond that breaks after a dash, or as atoms 1 and 2 of its SMILES, and one step's rate isn't a film's etch rate. The functionals' values are def2-TZVPD single points by PySCF 2.15.1, in SMD water unless another continuum is named, on B3LYP-D4's structures, which a learned potential proposed, and with B3LYP-D4's vibrations. Any CCSD(T) is Psi4 1.11's DLPNO, with MP2's correction to the basis limit and ωB97M-V's solvation. The separate reactants are the cluster alone, and the etchant with its waters, each at 1 mol/L but for water, which is pure. Every method's barrier is along the path whose top is the lowest found by ωB97M-V, though it may start from a minimum beside that path, and every method's highest free energy is on that same path, which needn't be the lowest by the other methods. These calculations missed their check against measurements. ωB97M-V's barriers are 13 kJ/mol (17%) off on average for molecules in water, and order 49 of 53 clearly different pairs rightly, but its differences are about as far off as the measured ones are large. Against films' etch rates it's 27 kJ/mol (30%) off for Si, Ge and their compounds, and 44 (54%) too low for metals' oxides. It orders only 24 of 35 clear pairs of films rightly, and wrongly makes nitride faster than silica in dilute HF, and Ge slower than Si in H₂O₂.", "Water's own path also runs in such a bath, so a barrier above water's doesn't mean that this etchant slows the step.", "The etchant's parts start together, and the cost of bringing them together from a dilute bath is left out."], "members": [{"member": "Si(OH)₃–NHSiH₃", "note": "Associative. Its zero leaves out the coming together of C₄H₁₂N⁺ and OH⁻ from a dilute bath, whose free energy is +6 kJ/mol by ωB97M-V at 1 mol/L, from three waters round each.", "ωB97M-V": 59.2, "PBE0-D3(BJ)": 62.2, "r²SCAN-D4": 55.5, "LC-ωPBE-D3(BJ)": 58.3, "ωB97M-V in C-PCM": 66.4}, {"member": "Si(OH)₂F–NHSiH₃", "note": "Associative. Its zero leaves out the coming together of C₄H₁₂N⁺ and OH⁻ from a dilute bath, whose free energy is +6 kJ/mol by ωB97M-V at 1 mol/L, from three waters round each.", "ωB97M-V": 60.6, "PBE0-D3(BJ)": 65.0, "r²SCAN-D4": 58.4, "LC-ωPBE-D3(BJ)": 66.6, "ωB97M-V in C-PCM": 46.5}, {"member": "SiF₃–NHSiH₃", "note": "Associative. Its zero leaves out the coming together of C₄H₁₂N⁺ and OH⁻ from a dilute bath, whose free energy is +6 kJ/mol by ωB97M-V at 1 mol/L, from three waters round each.", "ωB97M-V": 63.3, "PBE0-D3(BJ)": 54.3, "r²SCAN-D4": 47.5, "LC-ωPBE-D3(BJ)": 59.7, "ωB97M-V in C-PCM": 65.9}], "agreement": {"margin": 4.0, "all methods": {"on_each_member's_sign": {"agree": 3, "disagree": 0}, "on_each_pair's_order": {"agree": 0, "disagree": 3}}, "PBE0-D3(BJ) against ωB97M-V": {"on_each_member's_sign": {"agree": 3, "disagree": 0}, "on_each_pair's_order": {"agree": 0, "disagree": 1, "too_close_to_tell": 2}, "mean_difference": -0.533, "mean_absolute_difference_as_percent_of_the_mean_size": 9.0, "mean_absolute_difference_in_changes_between_members_as_percent_of_their_mean_size": null}, "r²SCAN-D4 against ωB97M-V": {"on_each_member's_sign": {"agree": 3, "disagree": 0}, "on_each_pair's_order": {"agree": 0, "disagree": 1, "too_close_to_tell": 2}, "mean_difference": -7.23, "mean_absolute_difference_as_percent_of_the_mean_size": 11.9, "mean_absolute_difference_in_changes_between_members_as_percent_of_their_mean_size": null}, "LC-ωPBE-D3(BJ) against ωB97M-V": {"on_each_member's_sign": {"agree": 3, "disagree": 0}, "on_each_pair's_order": {"agree": 0, "disagree": 0, "too_close_to_tell": 3}, "mean_difference": 0.5, "mean_absolute_difference_as_percent_of_the_mean_size": 5.7, "mean_absolute_difference_in_changes_between_members_as_percent_of_their_mean_size": null}, "ωB97M-V in C-PCM against ωB97M-V": {"on_each_member's_sign": {"agree": 3, "disagree": 0}, "on_each_pair's_order": {"agree": 0, "disagree": 0, "too_close_to_tell": 3}, "mean_difference": -1.43, "mean_absolute_difference_as_percent_of_the_mean_size": 13.1, "mean_absolute_difference_in_changes_between_members_as_percent_of_their_mean_size": null}}}, {"quantity": "the path's highest free energy above the separate reactants at 25 °C, in kJ/mol", "methods_and_checks": ["Each cluster is a free molecule, whose name gives the bond that breaks after a dash, or as atoms 1 and 2 of its SMILES, and one step's rate isn't a film's etch rate. The functionals' values are def2-TZVPD single points by PySCF 2.15.1, in SMD water unless another continuum is named, on B3LYP-D4's structures, which a learned potential proposed, and with B3LYP-D4's vibrations. Any CCSD(T) is Psi4 1.11's DLPNO, with MP2's correction to the basis limit and ωB97M-V's solvation. The separate reactants are the cluster alone, and the etchant with its waters, each at 1 mol/L but for water, which is pure. Every method's barrier is along the path whose top is the lowest found by ωB97M-V, though it may start from a minimum beside that path, and every method's highest free energy is on that same path, which needn't be the lowest by the other methods. These calculations missed their check against measurements. ωB97M-V's barriers are 13 kJ/mol (17%) off on average for molecules in water, and order 49 of 53 clearly different pairs rightly, but its differences are about as far off as the measured ones are large. Against films' etch rates it's 27 kJ/mol (30%) off for Si, Ge and their compounds, and 44 (54%) too low for metals' oxides. It orders only 24 of 35 clear pairs of films rightly, and wrongly makes nitride faster than silica in dilute HF, and Ge slower than Si in H₂O₂.", "Water's own path also runs in such a bath, so a barrier above water's doesn't mean that this etchant slows the step.", "The etchant's parts start together, and the cost of bringing them together from a dilute bath is left out."], "members": [{"member": "Si(OH)₃–NHSiH₃", "ωB97M-V": 39.1, "PBE0-D3(BJ)": 39.0, "r²SCAN-D4": 30.2, "LC-ωPBE-D3(BJ)": 41.7, "ωB97M-V in C-PCM": 33.2}, {"member": "Si(OH)₂F–NHSiH₃", "ωB97M-V": 24.2, "PBE0-D3(BJ)": 27.1, "r²SCAN-D4": 20.2, "LC-ωPBE-D3(BJ)": 30.9, "ωB97M-V in C-PCM": 9.3}, {"member": "SiF₃–NHSiH₃", "ωB97M-V": 17.4, "PBE0-D3(BJ)": 19.1, "r²SCAN-D4": 14.9, "LC-ωPBE-D3(BJ)": 21.3, "ωB97M-V in C-PCM": 13.0}], "agreement": {"margin": 4.0, "all methods": {"on_each_member's_sign": {"agree": 3, "disagree": 0}, "on_each_pair's_order": {"agree": 2, "disagree": 0, "too_close_to_tell": 1}}, "PBE0-D3(BJ) against ωB97M-V": {"on_each_member's_sign": {"agree": 3, "disagree": 0}, "on_each_pair's_order": {"agree": 3, "disagree": 0}, "mean_difference": 1.5, "mean_absolute_difference_as_percent_of_the_mean_size": 5.8, "mean_absolute_difference_in_changes_between_members_as_percent_of_their_mean_size": 13.8}, "r²SCAN-D4 against ωB97M-V": {"on_each_member's_sign": {"agree": 3, "disagree": 0}, "on_each_pair's_order": {"agree": 3, "disagree": 0}, "mean_difference": -5.13, "mean_absolute_difference_as_percent_of_the_mean_size": 19.1, "mean_absolute_difference_in_changes_between_members_as_percent_of_their_mean_size": 29.5}, "LC-ωPBE-D3(BJ) against ωB97M-V": {"on_each_member's_sign": {"agree": 3, "disagree": 0}, "on_each_pair's_order": {"agree": 3, "disagree": 0}, "mean_difference": 4.4, "mean_absolute_difference_as_percent_of_the_mean_size": 16.4, "mean_absolute_difference_in_changes_between_members_as_percent_of_their_mean_size": 18.9}, "ωB97M-V in C-PCM against ωB97M-V": {"on_each_member's_sign": {"agree": 3, "disagree": 0}, "on_each_pair's_order": {"agree": 2, "disagree": 0, "too_close_to_tell": 1}, "mean_difference": -8.4, "mean_absolute_difference_as_percent_of_the_mean_size": 31.2, "mean_absolute_difference_in_changes_between_members_as_percent_of_their_mean_size": 48.4}}}]}